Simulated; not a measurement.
{"material": "P4/mmm Sr₂Nb₅O₉(001) on Pnma LaYO₃(100)", "family": "metals on semiconductors and insulators", "design": {"substrate": "LaYO3", "film": "Sr2Nb5O9", "fit": 1}, "method": "One abrupt interface between two stoichiometric slabs in vacuum, at 0 K, with the film strained to the substrate. Indices are on the axes of each space group's standard setting. Each crystal was relaxed beforehand in r²SCAN+rVV10 in VASP. The learned potential PET-MAD ranked its faces and endings, and with D3 chose the arrangement, and but for magnetic metals and some other magnets set the film's thinning and inner displacements and each slab's far face, which DFT holds as they are. r²SCAN+rVV10 in our DFT code (PAW, 480 eV, dipole correction) relaxed up to 6 Å on each side of the interface, and the same atoms of each slab alone, for up to three pairs of endings. The values are those of the pair with the highest work of separation less the cost of its two cuts, which is the potential's less what the bare slabs gain in DFT. Band edges are those of the unstrained bulk crystals in HSE06, plus any spin–orbit shift from r²SCAN in VASP, lined up by the atoms' potentials in each slab's middle, and followed to the interface along any field there.", "check_against_measurements": {"summary": "The barriers were compared with published measurements on 249 pairs, whatever face was measured and with a pair's two barriers related by its measured gap, and were 0.45 eV off for electrons and 0.53 for holes (root mean square), with the largest misses on wide gaps. Their differences between two substrates under one metal beat predicting none, though for electrons only narrowly without the gaps of over 5 eV, but those between two metals on one substrate didn't: they were 0.44 eV off against 0.38, though 70% of those measured at 0.2 eV or more had the right sign. The works were compared with those of 62 pairs, mostly from liquid drops on ceramics or glass and then raised by 28% (the median by which the solid metals' calculated surface energies exceed their liquids' measured surface tensions), and were 0.76 J/m² too high on average, most of all on nitrides, SiC and diamond, and their differences were worse than predicting none (1.04 against 0.54 J/m²). The dipole is unchecked. Where two metals' barriers were calculated to differ by 0.65 eV or more, the measured difference was typically a third of that, so a ranking of metals is the calculation's, and may not hold in real contacts. The 25 electron barriers that were calculated at 0.6 eV or less, with 1.5 eV or more for holes, were 0.5 eV too low on average. About a fifth of the library was added after this comparison: most of its magnets, ordered alloys and semimetals, every crystal of over 24 atoms, and those with Pr, Nd or a noble gas. Eleven electron barriers with those metals, seven of them Cr's, were then 0.77 eV off, or 0.43 without Cr on BN, which was 2.2 eV too low. Three more were stopped unfinished.", "properties": {"electron barrier": {"bar": "missed, with an error in a change of substrate of 0.63 eV, against a bar of 0.40 and 1.31 for predicting no change", "least_change_taken_as_resolved": "0.65 eV"}, "hole barrier": {"bar": "missed, with an error in a change of substrate of 0.80 eV, against a bar of 0.40 and 1.71 for predicting no change", "least_change_taken_as_resolved": "0.8 eV"}}, "failed": {"a barrier's change between two metals on one substrate": "an error of 0.44 eV, against a bar of 0.40 and 0.38 for predicting no change", "work of separation": "an error in a change of 1.04 J/m², against a bar of 0.45 and 0.54 for predicting no change"}}, "known_limit": "Against measurements of liquid metals on crystals with a gap, this method's works of separation did worse than predicting no change. They are those of ideal, clean faces, and can be many times the measured ones, above all on diamond, SiC and nitrides.", "warnings": ["Nothing tests how far the two crystals would react in time, or whether this interface could be grown. Other faces, endings or oxygen contents can give very different values."], "substrate": {"formula": "LaYO3", "space_group": "Pnma", "lattice_lengths_A": [6.075, 8.487, 5.868], "face": "(100)", "cells_in_the_ending": 1, "outer_planes_before_relaxing": "O₂, LaO at 0.8 Å, Y₂ at 1.2 Å, LaO at 1.5 Å", "on_the_relaxed_bare_face": "each element's outermost atom lies at a depth of 0.0 Å for O, 0.6 Å for La and 0.8 Å for Y", "hse06_gap_eV": 6.36, "r2scan_rvv10_gap_without_spin_orbit_coupling_eV": 4.99, "spin_orbit_coupling_included": true, "bare_ionisation_energy_eV": 6.52, "bare_electron_affinity_eV": 0.17}, "film": {"formula": "Sr2Nb5O9", "space_group": "P4/mmm", "lattice_lengths_A": [4.14, 4.14, 12.001], "face": "(001)", "cells_in_the_ending": 1, "outer_planes_before_relaxing": "NbO₂, Nb₂O at 2.1 Å", "on_the_relaxed_bare_face": "each element's outermost atom lies at a depth of 0.0 Å for O, 0.1 Å for Nb and 6.0 Å for Sr", "note": "The lattice lengths are the unstrained crystal's, and the bare levels the strained film's.", "bare_work_function_eV": 2.74}, "fit": "6 cells of Sr₂Nb₅O₉(001) on 2 of LaYO₃(100), with [110] along [001], in 99.6 Å² and 216 atoms; the film is strained by +0.2% and −3.4% in the plane and +1.1% along its normal", "values": {"electron_barrier_eV": 2.22, "hole_barrier_eV": 4.14, "work_of_separation_J_per_m2": 1.22, "shortest_distance_across_A": 2.02, "interface_dipole_eV": 0.35}, "standard_errors": {"work_of_separation_J_per_m2": 0.07, "electron_barrier_eV": 0.21, "hole_barrier_eV": 0.21, "interface_dipole_eV": 0.23, "shortest_distance_across_A": 0.19}, "definitions": {"electron_barrier_eV": "The substrate's conduction edge less the Fermi level.", "hole_barrier_eV": "The Fermi level less the substrate's valence edge.", "work_of_separation_J_per_m2": "The energy to part the interface into two relaxed slabs, with the film still strained.", "shortest_distance_across_A": "The shortest distance between an atom of the substrate and one of the film.", "interface_dipole_eV": "How far joining raises the film's levels against the substrate's, from where a common vacuum level puts them.", "standard_errors": "Rough allowances for tied endings, a field in a slab, charge in r²SCAN's bands or a semimetal's gap on the k-mesh. They aren't statistical, and leave out the method's own error."}, "search": ["the learned potential PET-MAD, with D3's dispersion, relaxed 32 placings of 2 pairs of endings, and has a work of separation of 1.36 J/m² for this one", "LaYO₃ ends, before relaxing and in one cell of its face, in O₂, LaO at 0.8 Å, Y₂ at 1.2 Å, LaO at 1.5 Å", "Sr₂Nb₅O₉ ends, before relaxing and in one cell of its face, in NbO₂, Nb₂O at 2.1 Å"], "other_endings": ["in the same DFT with Sr₂Nb₅O₉ ending in SrO, NbO₂ at 2.0 Å, which ranks 0.14 J/m² behind: electron barrier 1.80 eV, hole barrier 4.56 eV, dipole −0.11 eV and work of separation 1.07 J/m², with a bare work function of 1.85 eV for Sr₂Nb₅O₉ and Sr–O nearest across (its joined cell's furthest atom, of O, moved 0.90 Å)", "another pair of endings ties with the first, in this ranking or in the potential's alone, so its values could have come first"], "bonding": "shortest distance across 2.02 Å (Nb–O, the film's atom first); contacts within 1.17 times their covalent radii and 0.7 Å of both atoms' shortest: Nb–O 5.0 per nm² at 2.02–2.32 Å, O–La 2.0 per nm² at 2.61 Å, O–Y 2.0 per nm² at 2.81 Å, Nb–Y 2.0 per nm² at 3.22 Å", "structure": {"cell_A": [[5.868, 0.0, 0.0], [0.0, 16.974, 0.0], [0.0, 0.0, 43.2]], "symbols": "O O O La Y Y La O O O O O O La Y Y La O O O O O O La Y Y La O O O O O O La Y Y La O O O O O O La Y Y La O O O O O O La Y Y La O O O O O O La Y Y La O O O O O O La Y Y La O O O O O O La Y Y La O O O O O O La Y Y La O O O O O O La Y Y La O O O O O O La Y Y La O O O Sr O Nb O O O Sr O O Nb Nb Nb O Nb O O Sr O Nb O O O Sr O O Nb Nb Nb O Nb O O Sr O Nb O O O Sr O O Nb Nb Nb O Nb O O Sr O Nb O O O Sr O O Nb Nb Nb O Nb O O Sr O Nb O O O Sr O O Nb Nb Nb O Nb O O Sr O Nb O O O Sr O O Nb Nb Nb O Nb O O", "substrate_atoms": 120, "positions_from_the_learned_potential_A": [[5.12, 4.11, 7.11], [5.12, 0.13, 7.1], [2.28, 2.12, 7.57], [5.82, 6.36, 7.75], [3.1, 0.1, 7.96], [3.1, 4.14, 7.97], [0.06, 2.12, 8.06], [3.57, 6.36, 8.18], [1.27, 4.88, 9.13], [1.27, 7.86, 9.12], [4.01, 3.69, 9.84], [4.01, 0.55, 9.84], [0.77, 2.12, 10.52], [2.8, 6.37, 10.6], [0.03, 0.01, 10.92], [0.03, 4.23, 10.92], [3.02, 2.12, 11.28], [5.15, 6.37, 11.22], [1.81, 4.83, 12.12], [1.81, 7.9, 12.12], [4.74, 3.66, 12.8], [4.74, 0.59, 12.8], [2.17, 2.12, 13.62], [0.09, 6.37, 13.68], [2.93, 0.0, 13.98], [2.93, 4.24, 13.98], [5.77, 2.12, 14.28], [3.7, 6.37, 14.35], [1.13, 4.83, 15.16], [1.13, 7.9, 15.16], [4.06, 3.66, 15.84], [4.06, 0.59, 15.84], [0.76, 2.12, 16.66], [2.84, 6.37, 16.72], [0.0, 0.0, 17.02], [0.0, 4.24, 17.02], [3.03, 2.12, 17.32], [5.1, 6.37, 17.38], [1.81, 4.83, 18.2], [1.81, 7.9, 18.2], [4.74, 3.66, 18.88], [4.74, 0.59, 18.88], [2.2, 2.15, 19.81], [0.1, 6.36, 19.76], [2.94, 0.02, 19.96], [2.95, 4.24, 20.1], [5.75, 2.07, 20.4], [3.7, 6.36, 20.63], [1.1, 4.88, 21.36], [1.12, 7.83, 21.37], [4.17, 3.53, 21.92], [4.1, 0.43, 21.88], [0.63, 2.03, 22.77], [2.78, 6.37, 22.89], [0.1, 16.79, 23.07], [0.03, 4.22, 23.17], [2.9, 1.94, 23.23], [5.03, 6.37, 23.65], [2.12, 4.16, 23.89], [2.12, 8.58, 23.89], [5.12, 12.59, 7.11], [5.12, 8.62, 7.1], [2.28, 10.61, 7.57], [5.82, 14.85, 7.75], [3.1, 8.58, 7.96], [3.1, 12.63, 7.97], [0.06, 10.61, 8.06], [3.57, 14.85, 8.18], [1.27, 13.36, 9.13], [1.27, 16.34, 9.12], [4.01, 12.18, 9.84], [4.01, 9.03, 9.84], [0.77, 10.61, 10.52], [2.8, 14.85, 10.6], [0.03, 8.5, 10.92], [0.03, 12.72, 10.92], [3.02, 10.61, 11.28], [5.15, 14.85, 11.22], [1.81, 13.32, 12.12], [1.81, 16.39, 12.12], [4.74, 12.14, 12.8], [4.74, 9.07, 12.8], [2.17, 10.61, 13.62], [0.09, 14.85, 13.68], [2.93, 8.49, 13.98], [2.93, 12.73, 13.98], [5.77, 10.61, 14.28], [3.7, 14.85, 14.35], [1.13, 13.32, 15.16], [1.13, 16.39, 15.16], [4.06, 12.14, 15.84], [4.06, 9.07, 15.84], [0.76, 10.61, 16.66], [2.84, 14.85, 16.72], [0.0, 8.49, 17.02], [0.0, 12.73, 17.02], [3.03, 10.61, 17.32], [5.1, 14.85, 17.38], [1.81, 13.32, 18.2], [1.81, 16.39, 18.2], [4.74, 12.14, 18.88], [4.74, 9.07, 18.88], [2.2, 10.58, 19.81], [0.11, 14.86, 19.67], [2.95, 8.49, 20.09], [2.93, 12.71, 19.97], [5.74, 10.66, 20.39], [3.68, 14.85, 20.1], [1.12, 13.27, 21.16], [1.11, 16.46, 21.16], [4.11, 12.3, 21.88], [4.17, 9.19, 21.92], [0.63, 10.7, 22.77], [3.03, 14.86, 22.39], [0.03, 8.52, 23.17], [0.11, 12.91, 23.06], [2.9, 10.78, 23.23], [5.11, 14.85, 23.26], [2.05, 13.49, 23.94], [2.05, 16.23, 23.94], [4.89, 9.2, 35.81], [1.92, 9.18, 36.1], [1.94, 9.19, 34.12], [0.47, 7.78, 34.13], [0.48, 10.61, 34.13], [1.93, 9.19, 32.16], [4.88, 9.2, 31.94], [0.47, 7.78, 30.17], [0.47, 10.6, 30.16], [1.94, 9.19, 30.03], [0.45, 7.76, 27.99], [0.44, 10.64, 27.96], [4.87, 9.2, 28.09], [1.95, 9.12, 25.94], [0.41, 7.83, 25.86], [0.48, 10.61, 25.87], [4.89, 14.86, 35.81], [1.92, 14.83, 36.1], [1.94, 14.85, 34.12], [0.47, 13.44, 34.13], [0.48, 16.27, 34.13], [1.93, 14.84, 32.16], [4.88, 14.85, 31.94], [0.48, 13.43, 30.21], [0.48, 16.27, 30.21], [1.94, 14.85, 30.07], [0.43, 13.41, 28.02], [0.43, 16.29, 28.03], [4.87, 14.85, 28.2], [1.95, 14.85, 25.48], [0.45, 13.51, 25.97], [0.45, 16.2, 25.97], [1.96, 12.03, 35.81], [4.85, 12.01, 36.1], [4.88, 12.02, 34.12], [3.4, 10.61, 34.13], [3.41, 13.44, 34.13], [4.86, 12.01, 32.16], [1.95, 12.03, 31.94], [3.4, 10.6, 30.14], [3.4, 13.43, 30.24], [4.88, 12.01, 30.03], [3.44, 10.64, 27.96], [3.45, 13.41, 28.05], [1.94, 12.03, 28.08], [4.87, 12.06, 26.04], [3.39, 10.62, 25.79], [3.42, 13.52, 26.05], [4.89, 3.54, 35.81], [1.92, 3.52, 36.1], [1.94, 3.54, 34.12], [0.47, 2.12, 34.13], [0.48, 4.95, 34.13], [1.93, 3.53, 32.16], [4.88, 3.54, 31.94], [0.47, 2.13, 30.16], [0.47, 4.95, 30.17], [1.94, 3.54, 30.03], [0.44, 2.08, 27.96], [0.45, 4.96, 28.0], [4.87, 3.53, 28.09], [1.95, 3.62, 25.94], [0.48, 2.13, 25.87], [0.4, 4.9, 25.86], [1.96, 0.71, 35.81], [4.85, 0.69, 36.1], [4.88, 0.71, 34.12], [3.4, 16.26, 34.13], [3.41, 2.12, 34.13], [4.86, 0.7, 32.16], [1.95, 0.71, 31.94], [3.4, 16.27, 30.24], [3.4, 2.13, 30.14], [4.88, 0.71, 30.03], [3.45, 16.3, 28.05], [3.44, 2.09, 27.97], [1.94, 0.7, 28.09], [4.87, 0.68, 26.04], [3.42, 16.19, 26.05], [3.39, 2.12, 25.78], [1.96, 6.37, 35.81], [4.85, 6.35, 36.1], [4.88, 6.36, 34.12], [3.4, 4.95, 34.13], [3.41, 7.78, 34.13], [4.86, 6.36, 32.16], [1.95, 6.37, 31.94], [3.4, 4.95, 30.21], [3.41, 7.78, 30.21], [4.87, 6.36, 30.03], [3.41, 4.97, 28.04], [3.42, 7.76, 28.04], [1.93, 6.36, 28.1], [4.88, 6.37, 25.96], [3.42, 4.99, 25.98], [3.42, 7.75, 25.98]], "relaxed_positions_A": [[5.12, 4.11, 7.11], [5.12, 0.13, 7.1], [2.28, 2.12, 7.57], [5.82, 6.36, 7.75], [3.1, 0.1, 7.96], [3.1, 4.14, 7.97], [0.06, 2.12, 8.06], [3.57, 6.36, 8.18], [1.27, 4.88, 9.13], [1.27, 7.86, 9.12], [4.01, 3.69, 9.84], [4.01, 0.55, 9.84], [0.77, 2.12, 10.52], [2.8, 6.37, 10.6], [0.03, 0.01, 10.92], [0.03, 4.23, 10.92], [3.02, 2.12, 11.28], [5.15, 6.37, 11.22], [1.81, 4.83, 12.12], [1.81, 7.9, 12.12], [4.74, 3.66, 12.8], [4.74, 0.59, 12.8], [2.17, 2.12, 13.62], [0.09, 6.37, 13.68], [2.93, 0.0, 13.98], [2.93, 4.24, 13.98], [5.77, 2.12, 14.28], [3.7, 6.37, 14.35], [1.13, 4.83, 15.16], [1.13, 7.9, 15.16], [4.06, 3.66, 15.84], [4.06, 0.59, 15.84], [0.76, 2.12, 16.66], [2.84, 6.37, 16.72], [0.0, 0.0, 17.02], [0.0, 4.24, 17.02], [3.03, 2.12, 17.32], [5.1, 6.37, 17.38], [1.81, 4.83, 18.2], [1.81, 7.9, 18.2], [4.74, 3.66, 18.88], [4.74, 0.59, 18.88], [2.2, 2.16, 19.75], [0.1, 6.36, 19.79], [2.93, 0.04, 19.98], [2.96, 4.24, 20.12], [5.75, 2.09, 20.41], [3.71, 6.36, 20.62], [1.1, 4.85, 21.34], [1.1, 7.88, 21.34], [4.2, 3.54, 21.91], [4.11, 0.44, 21.87], [0.68, 2.04, 22.75], [2.84, 6.37, 22.95], [0.08, 16.83, 23.09], [0.07, 4.2, 23.2], [2.94, 1.96, 23.3], [5.08, 6.37, 23.67], [2.14, 4.2, 23.9], [2.14, 8.54, 23.9], [5.12, 12.59, 7.11], [5.12, 8.62, 7.1], [2.28, 10.61, 7.57], [5.82, 14.85, 7.75], [3.1, 8.58, 7.96], [3.1, 12.63, 7.97], [0.06, 10.61, 8.06], [3.57, 14.85, 8.18], [1.27, 13.36, 9.13], [1.27, 16.34, 9.12], [4.01, 12.18, 9.84], [4.01, 9.03, 9.84], [0.77, 10.61, 10.52], [2.8, 14.85, 10.6], [0.03, 8.5, 10.92], [0.03, 12.72, 10.92], [3.02, 10.61, 11.28], [5.15, 14.85, 11.22], [1.81, 13.32, 12.12], [1.81, 16.39, 12.12], [4.74, 12.14, 12.8], [4.74, 9.07, 12.8], [2.17, 10.61, 13.62], [0.09, 14.85, 13.68], [2.93, 8.49, 13.98], [2.93, 12.73, 13.98], [5.77, 10.61, 14.28], [3.7, 14.85, 14.35], [1.13, 13.32, 15.16], [1.13, 16.39, 15.16], [4.06, 12.14, 15.84], [4.06, 9.07, 15.84], [0.76, 10.61, 16.66], [2.84, 14.85, 16.72], [0.0, 8.49, 17.02], [0.0, 12.73, 17.02], [3.03, 10.61, 17.32], [5.1, 14.85, 17.38], [1.81, 13.32, 18.2], [1.81, 16.39, 18.2], [4.74, 12.14, 18.88], [4.74, 9.07, 18.88], [2.19, 10.57, 19.75], [0.09, 14.85, 19.73], [2.96, 8.49, 20.12], [2.93, 12.69, 19.98], [5.75, 10.64, 20.41], [3.65, 14.85, 20.1], [1.12, 13.24, 21.16], [1.12, 16.47, 21.16], [4.11, 12.28, 21.86], [4.2, 9.19, 21.91], [0.68, 10.69, 22.75], [3.01, 14.85, 22.39], [0.07, 8.53, 23.2], [0.08, 12.87, 23.09], [2.94, 10.77, 23.3], [5.15, 14.85, 23.06], [2.02, 13.49, 23.99], [2.02, 16.21, 23.99], [4.89, 9.2, 35.83], [1.92, 9.18, 36.12], [1.94, 9.2, 34.15], [0.47, 7.78, 34.16], [0.48, 10.61, 34.16], [1.93, 9.19, 32.18], [4.88, 9.2, 31.97], [0.47, 7.78, 30.19], [0.48, 10.61, 30.19], [1.94, 9.2, 30.05], [0.48, 7.79, 28.01], [0.46, 10.64, 28.0], [4.88, 9.2, 28.08], [1.97, 9.11, 25.99], [0.41, 7.83, 25.9], [0.5, 10.63, 25.92], [4.89, 14.86, 35.83], [1.92, 14.84, 36.12], [1.94, 14.85, 34.15], [0.47, 13.44, 34.16], [0.48, 16.27, 34.16], [1.93, 14.85, 32.18], [4.88, 14.86, 31.97], [0.48, 13.43, 30.26], [0.48, 16.27, 30.26], [1.94, 14.85, 30.09], [0.46, 13.45, 28.08], [0.46, 16.26, 28.08], [4.88, 14.85, 28.18], [1.96, 14.85, 25.49], [0.45, 13.53, 26.04], [0.45, 16.17, 26.04], [1.96, 12.03, 35.83], [4.85, 12.01, 36.12], [4.88, 12.03, 34.15], [3.4, 10.61, 34.16], [3.41, 13.44, 34.16], [4.86, 12.02, 32.18], [1.95, 12.03, 31.97], [3.41, 10.61, 30.18], [3.41, 13.44, 30.28], [4.88, 12.02, 30.06], [3.42, 10.63, 28.0], [3.42, 13.45, 28.1], [1.94, 12.04, 28.07], [4.88, 12.06, 26.02], [3.39, 10.63, 25.86], [3.43, 13.54, 26.1], [4.89, 3.55, 35.83], [1.92, 3.52, 36.12], [1.94, 3.54, 34.15], [0.47, 2.12, 34.16], [0.48, 4.96, 34.16], [1.93, 3.53, 32.18], [4.88, 3.54, 31.97], [0.47, 2.12, 30.19], [0.47, 4.95, 30.19], [1.94, 3.53, 30.05], [0.46, 2.09, 28.0], [0.48, 4.94, 28.01], [4.88, 3.53, 28.08], [1.97, 3.62, 25.99], [0.5, 2.1, 25.92], [0.42, 4.9, 25.9], [1.96, 0.72, 35.83], [4.85, 0.69, 36.12], [4.88, 0.71, 34.15], [3.4, 16.27, 34.16], [3.41, 2.13, 34.16], [4.86, 0.7, 32.18], [1.95, 0.71, 31.97], [3.41, 16.27, 30.28], [3.41, 2.12, 30.18], [4.88, 0.71, 30.06], [3.42, 16.26, 28.1], [3.42, 2.1, 28.0], [1.94, 0.69, 28.07], [4.88, 0.67, 26.02], [3.43, 16.16, 26.1], [3.39, 2.1, 25.86], [1.96, 6.38, 35.83], [4.85, 6.35, 36.12], [4.88, 6.37, 34.15], [3.4, 4.95, 34.16], [3.41, 7.78, 34.16], [4.86, 6.36, 32.18], [1.95, 6.37, 31.97], [3.41, 4.94, 30.22], [3.41, 7.79, 30.22], [4.88, 6.36, 30.06], [3.4, 4.94, 28.06], [3.4, 7.79, 28.06], [1.94, 6.37, 28.09], [4.9, 6.37, 25.99], [3.44, 4.98, 26.0], [3.44, 7.75, 26.0]], "largest_force_eV_per_A": 0.051}, "run_times": ["structure search with the learned potential PET-MAD and D3 (216 atoms): 517 s on 16 vCPUs (AMD EPYC).", "r²SCAN+rVV10 potentials and edges of a bulk crystal in our DFT code (20 atoms): 8 s on 16 vCPUs (AMD EPYC).", "HSE06 band edges of a bulk crystal in our DFT code (20 atoms): 29 s on 60 vCPUs (AMD EPYC).", "r²SCAN+rVV10 relaxation of a slab in our DFT code, 5 runs (96 to 216 atoms): 766 to 8,284 s each on 16 vCPUs (AMD EPYC).", "r²SCAN+rVV10 single point of a slab in our DFT code (216 atoms): 973 s on 60 vCPUs (Intel Xeon).", "r²SCAN+rVV10 relaxation of a slab in our DFT code, 2 runs (120 to 216 atoms): 185 to 2,662 s each on 16 vCPUs (AMD EPYC).", "r²SCAN+rVV10 single point of a slab in our DFT code (120 atoms): 276 s on 16 vCPUs (Intel Xeon).", "r²SCAN+rVV10 single point of a slab in our DFT code, 2 runs (96 atoms): 343 to 364 s each on 16 vCPUs (AMD EPYC).", "r²SCAN+rVV10 single point of a slab in our DFT code (216 atoms): 319 s on 60 vCPUs (Intel Xeon)."]}